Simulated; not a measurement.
{"formula": "CaFe3N3", "space_group": "P2_1/m", "property": "magnetic ground state among collinear orders", "method": {"name": "r²SCAN", "program": "dft", "known_error": "On insulators without a U in our tests, it told rightly whether a magnet has a net moment or is an antiferromagnet in 124 of 135, missed measured ordered moments by 0.4 μB on average, and gave an order to 9 of 22 that really have none. Its competing phases and elements may have used any of our builds. Put on one zero, their energies agreed within 0.13 meV per atom in nine of ten, but about one magnetic run in fifty ended in another state."}, "notes": ["The moments are spins alone, and a site's is that within a sphere whose radius is about 0.4 of its atom's shortest bond.", "A label such as Fe1 counts that element's sites, in the structure's order."], "caution": "Some of these results are doubtful; see the notes after them.", "values": {"magnetic_order": "antiferromagnetic", "kind_of_order_is_decided_in_this_method": true, "net_moment_μB_per_formula_unit": 0.0, "site_moments_μB": {"Fe1": [2.84, -2.84], "Fe2": [2.66, -2.66], "Fe3": [2.86, -2.86], "N3": [0.04, -0.04]}, "list_of_orders": [{"order": "the ground state's order (spins opposed in none of the Fe2–Fe3 pairs at 2.58 Å, half of the Fe1–Fe2 pairs at 2.60 Å, all at 3.89 Å and all of the Fe1–Fe3 pairs at 4.09 Å)", "energy_meV_per_magnetic_atom": -354}, {"order": "spins opposed in none of the Fe2–Fe3 pairs at 2.58 Å, half of the Fe1–Fe2 pairs at 2.60 Å, all at 3.89 Å and none of the Fe1–Fe3 pairs at 4.09 Å", "energy_meV_per_magnetic_atom": -329}, {"order": "spins opposed in none of the Fe2–Fe3 pairs at 2.58 Å, half of the Fe1–Fe2 pairs at 2.60 Å, none at 3.89 Å and all of the Fe1–Fe3 pairs at 4.09 Å", "energy_meV_per_magnetic_atom": -311}, {"order": "parallel spins", "energy_meV_per_magnetic_atom": 0}]}, "structure": {"cell": {"a": 7.7, "b": 3.057, "c": 7.762, "beta": 116.61}, "sites": [["Ca", "2e", 0.1634, 0.25, 0.244], ["Fe", "2e", 0.1276, 0.25, 0.6421], ["Fe", "2e", 0.575, 0.25, 0.2892], ["Fe", "2e", 0.7012, 0.25, 0.0325], ["N", "2e", 0.1307, 0.25, 0.8948], ["N", "2e", 0.5824, 0.25, 0.7557], ["N", "2e", 0.8326, 0.25, 0.4967]], "relaxed_in": "r²SCAN", "starting_structure": "a guess, made by putting other elements into another crystal's structure, and relaxing or resizing it with learned potentials"}, "ground_state": {"method": "r²SCAN", "program": "dft", "energy_above_hull_meV_per_atom": 0}, "notes_on_the_results": {"notes": ["By their coarse meshes of k-points, the list's energies can be several meV off.", "Spins are parallel out to 2.58 Å, and opposed in half of the Fe1–Fe2 pairs at 2.60 Å and in half of the Fe1–Fe1 pairs at 2.68 Å. The spins form alternating (111) layers, 2.4 Å apart. The pairs that N bridges at over 140° are Fe–N–Fe at 3.89 Å (161°), all opposed.", "This is the lowest state found from 63 collinear starts. The list's distances and energies, per Fe, are from rougher runs with fewer k-points, on one structure close to the final one. With the two compared states relaxed and with the full k-points, this state lies 252 meV per Fe below the state that parallel spins led to. Some spins of a parallel start turned over by themselves, so there is no relaxed parallel state to compare with. The list leaves out further states, from −294 up. In the list, the states at −329, −311 and 0 are metals.", "In its magnetic order, a distortion strains the crystal by up to 0.5% and shifts atoms by up to 0.04 Å, which is averaged out in the structure that is given. Before that averaging, Fe3 has 3 N (1 at 1.86, 1 at 1.92 and 1 at 1.97 Å); Fe2 has 3 N (1 at 1.85, 1 at 1.91 and 1 at 1.92 Å).", "Calculated moments can open a gap as narrow as this crystal's in one that is really a metal, as r²SCAN's do in TaSe₂, though a real gap may also be wider."]}}